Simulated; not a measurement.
{"series": "Pairs of P on a site of C with a defect on a site of Si in 4H-SiC, at the charge +1", "what_changes": "the partner", "about": "These values are gathered from the members' own records, and the series may have further members that aren't given here. A pair of members is compared in the methods that have both. The methods disagree on it if two put it in opposite orders, each by more than any stated margin, and it's otherwise too close to tell if one is within that margin. Signs are counted likewise. A percentage is null where the mean size is within the margin. Agreement between methods doesn't show that they're right.", "quantities": [{"quantity": "the relaxation volume with the Fermi level tied to the conduction band's edge, in Å³", "methods_and_checks": ["Plane-wave PAW DFT, from supercells' stresses, with each method on its own lattice. Against measurements, and as a share of their mean size, HSE06 missed the volumes of 12 dopants in Si, Ge, GaAs and diamond by 20% on average, the pressure shifts of 16 levels in Si, Ge, GaAs and InP by 19%, and the traceless dipoles of 6 defects in Si and diamond by 26%, with every clear sign right. Most of those levels' shifts are largely the band's own. No other host was checked, and so no oxide or nitride."], "members": [{"member": "Be on a site of Si", "HSE06": 6.8, "r²SCAN": 7.9, "HSEsol": 6.6}, {"member": "Mg on a site of Si", "HSE06": 17.4, "DD-r²SCAN": 17.6, "r²SCAN": 17.9}, {"member": "Sc on a site of Si", "HSE06": 19.8, "DD-r²SCAN": 20.2, "r²SCAN": 20.2}, {"member": "Ti on a site of Si", "HSE06": 15.4, "DD-r²SCAN": 15.7, "r²SCAN": 15.9}, {"member": "vanadium on a site of Si", "HSE06": 13.5, "DD-r²SCAN": 13.8, "r²SCAN": 13.8}], "agreement": {"margin": 0.7, "all methods": {"on_each_member's_sign": {"agree": 5, "disagree": 0}, "on_each_pair's_order": {"agree": 10, "disagree": 0}}, "r²SCAN against HSE06": {"on_each_member's_sign": {"agree": 5, "disagree": 0}, "on_each_pair's_order": {"agree": 10, "disagree": 0}, "mean_difference": 0.56, "mean_absolute_difference_as_percent_of_the_mean_size": 3.8, "mean_absolute_difference_in_changes_between_members_as_percent_of_their_mean_size": 5.7}, "DD-r²SCAN against HSE06": {"on_each_member's_sign": {"agree": 4, "disagree": 0}, "on_each_pair's_order": {"agree": 6, "disagree": 0}, "mean_difference": 0.3, "mean_absolute_difference_as_percent_of_the_mean_size": 1.8, "mean_absolute_difference_in_changes_between_members_as_percent_of_their_mean_size": 2.9}}}]}